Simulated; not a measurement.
{"property": "wetting of a surface by a metal: the energies of its first pseudomorphic layers", "metal": "Mg", "substrate": "Mo(100)", "series": ["Whole layers on Mo(100), by the metal", "Whole layers of Mg, by the substrate"], "slab": "The slab was cut from the bulk crystal, and its lowest 2 atoms are held. Its cell has 10 atoms.", "method": "Plane-wave PAW DFT, with a dipole correction, a 15×15 k-mesh and 0.15 eV of Gaussian smearing, from which the energies are extrapolated to none. r²SCAN+rVV10 (cutoff 450 eV) chose the structures. PBEsol (420 eV), rev-vdW-DF2 (420 eV) and RPBE (420 eV) relaxed those again wherever they give a value, with no wider search. Each of these has its own lattice constant. In the DFT code each final energy had a search for lower electronic states with collinear spins, which doesn't try every magnetic order. There is no spin–orbit, zero-point or thermal term, and no vibrations were calculated. The free atom is in each method's lowest state, which needn't be the real atom's.", "search": "Each layer has one atom in the face's smallest cell. It was relaxed from each deep hollow of the best stack so far. Each method then relaxed the best again from a shifted start with no symmetry, while the other places may be saddles. The buried layer began as the first, with its atom and the substrate's top one swapped. The face's smallest cell allows nothing with a longer period, such as a slightly denser or looser layer, a dislocation, a ripple, or an alloy or antiferromagnetic order within a layer, any of which could lie lower. The clean face is unreconstructed too, which favours wetting where the real one reconstructs.", "definitions": "A layer's energy is the best stack's with it less the best without it, for each atom, over the unstrained bulk metal. If the first is negative, a whole layer is lower than large islands on this bare surface, so the metal wets it in equilibrium. If it's positive, this pseudomorphic layer alone doesn't wet.", "known_errors": "This method missed our own mark against measurements. In r²SCAN+rVV10 the first layer's sign gave the observed growth in 29 of 35 pairs, and wrongly said 'wets' in 1 and 'does not wet' in 5, while guessing that metals alone are wetted gets 29. Most of the latter misses are cobalt's. Real growth needn't be in equilibrium, and no nitride or carbide was among those pairs. On twelve of their own faces, metals' layers, which should be zero, were within 0.04 eV of it (about 1% of their cohesive energies). The smallest cell can hold a layer that isn't stable. Growing a stack layer by layer can miss a lower one. ", "doubts": ["Some of these results are doubtful; see the notes after them."], "layers'_energies_over_the_bulk_metal_eV": {"layer 1": {"r²SCAN+rVV10": -1.24, "PBEsol": -1.2, "rev-vdW-DF2": -1.19, "RPBE": -1.03}, "layer 2": {"r²SCAN+rVV10": 0.01, "PBEsol": 0.04, "rev-vdW-DF2": 0.02, "RPBE": 0.04}, "layer 3": {"r²SCAN+rVV10": 0.04, "PBEsol": 0.05, "rev-vdW-DF2": 0.05, "RPBE": 0.05}}, "agreement_on_the_sign": {"layer 1": "all 4 methods agree", "layer 2": "too close to tell, as a value is within 0.04 eV of zero", "layer 3": "too close to tell, as a value is within 0.04 eV of zero"}, "first_layer's_change_of_the_surface_energy_J_per_m2": {"r²SCAN+rVV10": -2.01, "PBEsol": -1.97, "rev-vdW-DF2": -1.92, "RPBE": -1.64}, "first_layer's_binding_against_free_atoms_eV": {"r²SCAN+rVV10": 3.05, "PBEsol": 2.92, "rev-vdW-DF2": 2.56, "RPBE": 2.36}, "first_layer_buried_under_the_substrate's_top_layer_over_lying_on_it_eV": {"r²SCAN+rVV10": 2.97, "PBEsol": 3.04, "rev-vdW-DF2": 2.91, "RPBE": 2.75}, "free_atom's_unpaired_electrons": {"r²SCAN+rVV10": 0.0, "PBEsol": 0.0, "rev-vdW-DF2": 0.0, "RPBE": 0.0}, "bulk_metal_cohesive_energy_eV": {"r²SCAN+rVV10": 1.82, "PBEsol": 1.72, "rev-vdW-DF2": 1.37, "RPBE": 1.33}, "in_r²SCAN+rVV10": {"surface_cell_ang": [[3.143, 0.0], [0.0, 3.143]], "bulk_metal": "hcp, with a = 3.177 Å and c = 5.141 Å", "principal_strains_of_the_layers_percent": {"against fcc (100) at the same volume per atom": [-0.8, -0.8]}, "clean_slab": {"work_function_eV": 3.92}, "with 1 layer": {"neighbours_beneath_from_the_first_layer_up": ["4 Mo at 2.85 Å and 1 Mo at 3.24 Å, and straight above Mo at a depth of 3.24 Å"], "bader_charges_from_the_first_layer_up_e": [1.29], "Hirshfeld_moments_from_the_first_layer_up_muB": [0.0], "work_function_eV": 3.18, "atoms_ang": ["Mo 0.000 0.000 2.000", "Mo 1.572 1.572 3.572", "Mo 0.000 0.000 5.135", "Mo 1.571 1.571 6.699", "Mo -0.001 -0.001 8.286", "Mo 1.571 1.571 9.831", "Mo -0.001 -0.001 11.438", "Mo 1.570 1.570 12.977", "Mo -0.001 -0.001 14.581", "Mo 1.570 1.570 16.033", "Mg 3.142 3.142 17.819"]}, "with 2 layers": {"neighbours_beneath_from_the_first_layer_up": ["4 Mo at 2.86 Å and 1 Mo at 3.24 Å, and straight above Mo at a depth of 3.24 Å", "4 Mg at 3.08 Å, and straight above Mo at a depth of 3.94 Å"], "Hirshfeld_moments_from_the_first_layer_up_muB": [0.0, 0.0], "work_function_eV": 3.53, "atoms_ang": ["Mo 0.000 0.000 2.000", "Mo 1.572 1.572 3.572", "Mo 0.000 0.000 5.132", "Mo 1.571 1.571 6.699", "Mo 0.000 0.000 8.287", "Mo 1.571 1.571 9.834", "Mo 0.000 0.000 11.436", "Mo 1.571 1.571 12.980", "Mo 0.000 0.000 14.590", "Mo 1.571 1.571 16.029", "Mg 3.143 3.143 17.832", "Mg 4.714 4.714 19.969"]}, "with 3 layers": {"neighbours_beneath_from_the_first_layer_up": ["4 Mo at 2.86 Å and 1 Mo at 3.23 Å, and straight above Mo at a depth of 3.23 Å", "4 Mg at 3.09 Å, and straight above Mo at a depth of 3.94 Å", "4 Mg at 3.13 Å, and straight above Mg at a depth of 4.34 Å"], "Hirshfeld_moments_from_the_first_layer_up_muB": [0.0, 0.0, 0.0], "work_function_eV": 3.66, "atoms_ang": ["Mo 0.000 0.000 2.000", "Mo 1.572 1.572 3.572", "Mo 0.000 0.000 5.132", "Mo 1.572 1.572 6.700", "Mo 0.000 0.000 8.288", "Mo 1.572 1.572 9.839", "Mo 0.000 0.000 11.437", "Mo 1.572 1.572 12.982", "Mo 0.000 0.000 14.591", "Mo 1.572 1.572 16.028", "Mg 3.144 3.144 17.825", "Mg 4.715 4.715 19.967", "Mg 6.287 6.287 22.169"]}, "with the buried layer": {"top_atoms_ang": ["Mo 1.572 1.572 13.016", "Mo 0.000 0.000 14.448", "Mg 1.572 1.572 16.238", "Mo 3.143 3.143 18.012"]}}, "notes_on_the_results": {"doubts": ["The clean slab is magnetic in r²SCAN+rVV10, which may be an artefact, and the energies there include whatever of that magnetism the metal quenches."]}, "run_times": ["r²SCAN+rVV10 relaxation of a bulk metal in the DFT code, 2 runs (1 to 2 atoms): 9 to 15 s each on 8 vCPUs (AMD EPYC).", "r²SCAN+rVV10 relaxation of a clean slab (10 atoms): 305 s on 16 vCPUs (AMD EPYC).", "r²SCAN+rVV10 relaxation of whole layers, with the search for lower states, in the DFT code, 4 runs (11 to 13 atoms): 260 to 814 s each on 8 vCPUs (AMD EPYC).", "r²SCAN+rVV10 relaxation of whole layers from a shifted start, with no symmetry, in the DFT code, 8 runs (11 to 13 atoms): 120 to 274 s each on 8 vCPUs (AMD EPYC).", "PBEsol relaxation of a bulk metal in the DFT code, 2 runs (1 to 2 atoms): 7 s each on 8 vCPUs (AMD EPYC).", "PBEsol relaxation of a clean slab (10 atoms): 18 s on 16 vCPUs (AMD EPYC).", "PBEsol relaxation of whole layers, with the search for lower states, in the DFT code, 4 runs (11 to 13 atoms): 80 to 160 s each on 8 vCPUs (AMD EPYC).", "PBEsol relaxation of whole layers from a shifted start, with no symmetry, in the DFT code, 4 runs (11 to 13 atoms): 51 to 60 s each on 8 vCPUs (AMD EPYC).", "rev-vdW-DF2 relaxation of a bulk metal in the DFT code, 2 runs (1 to 2 atoms): 7 to 13 s each on 8 vCPUs (AMD EPYC).", "rev-vdW-DF2 relaxation of a clean slab (10 atoms): 24 s on 16 vCPUs (AMD EPYC).", "rev-vdW-DF2 relaxation of whole layers, with the search for lower states, in the DFT code, 4 runs (11 to 13 atoms): 120 to 181 s each on 8 vCPUs (AMD EPYC).", "rev-vdW-DF2 relaxation of whole layers from a shifted start, with no symmetry, in the DFT code, 4 runs (11 to 13 atoms): 64 to 78 s each on 8 vCPUs (AMD EPYC).", "RPBE relaxation of a bulk metal in the DFT code, 2 runs (1 to 2 atoms): 7 s each on 8 vCPUs (AMD EPYC).", "RPBE relaxation of a clean slab (10 atoms): 20 s on 16 vCPUs (AMD EPYC).", "RPBE relaxation of whole layers, with the search for lower states, in the DFT code, 4 runs (11 to 13 atoms): 142 to 220 s each on 8 vCPUs (AMD EPYC).", "RPBE relaxation of whole layers from a shifted start, with no symmetry, in the DFT code, 4 runs (11 to 13 atoms): 56 to 72 s each on 8 vCPUs (AMD EPYC).", "r²SCAN+rVV10 single point of a clean slab, with the search for lower states, in the DFT code (10 atoms): 146 s on 16 vCPUs (AMD EPYC).", "r²SCAN+rVV10 states of a free atom in the DFT code (1 atoms): 36 s on 8 vCPUs (AMD EPYC).", "PBEsol single point of a clean slab, with the search for lower states, in the DFT code (10 atoms): 52 s on 16 vCPUs (AMD EPYC).", "PBEsol states of a free atom in the DFT code (1 atoms): 6 s on 8 vCPUs (AMD EPYC).", "rev-vdW-DF2 single point of a clean slab, with the search for lower states, in the DFT code (10 atoms): 54 s on 16 vCPUs (AMD EPYC).", "rev-vdW-DF2 states of a free atom in the DFT code (1 atoms): 15 s on 8 vCPUs (AMD EPYC).", "RPBE single point of a clean slab, with the search for lower states, in the DFT code (10 atoms): 62 s on 16 vCPUs (AMD EPYC).", "RPBE states of a free atom in the DFT code (1 atoms): 7 s on 8 vCPUs (AMD EPYC)."]}